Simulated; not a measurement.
{"property": "local vibrational modes of a defect", "host": "zinc-blende GaAs", "formula": "GaAs", "defect": "an interstitial N", "symbol": "N_i", "charge": "0", "space_group_of_the_host": "F-43m", "series": ["Local modes of an interstitial atom in zinc-blende GaAs", "Local modes of N_i in zinc-blende GaAs, by charge", "Local modes of N_i(0) across hosts"], "method": "Every value is calculated by DFT, and not measured, in the plane-wave PAW program VASP 6.6.1, and is in the meta-GGA r²SCAN unless it's under another method's name. The cell has 64 sites, on the lattice of r²SCAN in our DFT code, with a shifted 2×2×2 k-mesh, a cutoff of 500 eV and the PAW files As_GW, Ga_d_GW and N_GW_new. Each run began with a rough one in PBEsol. The form and spin that it starts from were the lowest at this charge in HSE06, in a search of many sites, shapes and spins in our DFT code, in which this charge is stable for some Fermi levels. That leaves out states whose carrier spreads into the host's bands. Such a search misses a lower form in about 4% of cases. r²SCAN relaxed that start, and moved the light atom (N#1) by ±0.02 Å along three axes. The other force constants began as the perfect supercell's in r²SCAN, with guessed springs for new bonds. Those that a local mode needs were then calculated, by further moves along it, until at least 95% of it lay along calculated moves. That analysis is by our own code. To compare methods, r²SCAN, the screened hybrid HSE06 and the GGAs PBEsol and RPBE were each set to relax the defect in a cell of 64 sites with one k-point, and to move it there along the highest of those modes, up to three (only the highest of a degenerate set), allowing for a small change in their shape. All keep that one lattice. Each method's own would change its values. There is no dispersion term, spin–orbit coupling, temperature or zero-point expansion of the lattice.", "lab_check": "For modes of heavier atoms, r²SCAN passed a check against 45 measured lines in semiconductors, with none in an oxide. It found no mode for one. Its harmonic values of the rest were 2.0% off on average and 9% at worst, and its changes between defects in one host were 8% off, with the right sign in 269 of the 270 that were over 3%. HSE06 was about 2% off, and PBEsol and RPBE 3 to 4% too low. Over both H and heavier atoms, 45 isotope shifts were 4.6% off. Most of the measured lines were read in abstracts, reviews and tables, and no mode in a gap of the host's bands was among them.", "known_error": "No larger cell was tried in this host. In silicon, a cell of this size with this k-mesh mostly gave wavenumbers up to 3% lower than one of 216 sites, and another structure for H beside Pt or Ag. Harder PAW files at 950 eV changed 115 defects' modes by 0.5% on average and 7% at most. Moving every atom changed three defects' by at most 0.2%. A mode near a band's edge can count as local in one cell and not in another, and one can be missed if it's weakly localised, above all in a gap, or if it lies mostly on a displaced neighbour. Under 1,000 cm⁻¹ HSE06's values, which come from its forces, are now and then rough. ", "definitions": "A local mode here lies outside the perfect crystal's phonon bands (over 1% above their top, or in a gap and 2.5% clear of them), and has at least 30% of its kinetic energy on the light atoms and their neighbours. The defect's other atoms may have modes of their own, which are given apart, and only where they were calculated and lie over 2% above the bands. The point group is that of the atoms within about 3 Å of the defect, to 0.05 Å. Modes that it makes degenerate are given as one, at their mean, since the cell's shape and its k-points can split them, and can lower the point group too. Wavenumbers are harmonic unless they're called anharmonic, and are for each element's commonest isotope. Whether a mode shows in infrared absorption or Raman scattering isn't calculated. A light atom's force constants and own wavenumbers are with every other atom held, along its three principal axes, and aren't lines of a spectrum. Its quartiles are those of the wavenumbers among which its kinetic energy along that axis is shared once all atoms move. Inside the host's bands these are rough, since they rest mostly on the perfect crystal's force constants, and are no sharp lines. A small v is a vacancy.", "structure_in_r²SCAN": {"shape": "One N lies between the sites, with 1 As at 1.79 Å and 2 Ga at 1.90 to 1.91 Å.", "point_group": "C2v", "atoms_Å": {"N#1": "0.000 0.000 0.000", "As#2": "1.790 0.025 0.013", "Ga#3": "-0.601 -1.271 -1.285", "Ga#4": "-0.607 1.284 1.272"}, "largest_force_left_eV/Å": 0.007}, "electrons_in_r²SCAN": {"net_spin_μB": 1, "moments_in_the_atoms'_spheres_μB": {"N#1": 0.06, "As#2": 0.33}, "least_gap_within_one_spin_at_the_k_point_eV": 0.94, "energies_of_other_net_spins_above_it_unrelaxed_with_64_sites_and_one_k_point_eV": {"3 μB": 1.6}}, "top_of_the_host's_phonon_bands_in_r²SCAN": "285 cm⁻¹, from the force constants of a perfect cell of 216 sites. Those lack the long-range field of the longest longitudinal optical waves, which may lie higher, or in a gap. Without that field a gap among the optical bands can also close, and a mode in it then isn't listed.", "local_modes": [{"r²SCAN_wavenumber_cm⁻¹": 769, "degeneracy": 1, "lies": "170% above the host's phonon bands", "motion": "It mainly stretches As#2–N#1.", "shares_of_its_kinetic_energy": {"N#1": 0.87, "As#2": 0.12}, "moves_for_a_longest_of_1": {"N#1": "-1.00 -0.04 -0.04", "As#2": "0.16 0.00 0.00"}, "changes_of_bonds_with_those_moves": {"N#1–As#2": 1.16, "N#1–Ga#3": -0.39, "N#1–Ga#4": -0.28}, "direction_of_N#1's_move": "3° from a ⟨100⟩ direction", "isotopes_in_r²SCAN": [{"change": "¹⁵N in place of ¹⁴N at N#1", "wavenumber_cm⁻¹": 746, "shift_cm⁻¹": -22.6}], "by_method_with_64_sites_and_one_k_point_cm⁻¹": {"r²SCAN": 764, "HSE06": 780, "PBEsol": 746, "RPBE": 738}, "methods'_range_as_%_of_their_mean": 5.5}, {"r²SCAN_wavenumber_cm⁻¹": 685, "degeneracy": 1, "lies": "140% above the host's phonon bands", "shares_of_its_kinetic_energy": {"N#1": 0.91, "Ga#4": 0.04, "Ga#3": 0.04}, "moves_for_a_longest_of_1": {"N#1": "0.06 -0.71 -0.71", "Ga#3": "0.03 0.06 0.06", "Ga#4": "-0.03 0.07 0.07"}, "changes_of_bonds_with_those_moves": {"N#1–Ga#3": -1.03, "N#1–Ga#4": 1.06}, "direction_of_N#1's_move": "3° from a ⟨110⟩ direction", "isotopes_in_r²SCAN": [{"change": "¹⁵N in place of ¹⁴N at N#1", "wavenumber_cm⁻¹": 664, "shift_cm⁻¹": -21.1}], "by_method_with_64_sites_and_one_k_point_cm⁻¹": {"r²SCAN": 688, "HSE06": 693, "PBEsol": 650, "RPBE": 648}, "methods'_range_as_%_of_their_mean": 6.7}, {"r²SCAN_wavenumber_cm⁻¹": 290, "degeneracy": 1, "lies": "2% above the host's phonon bands, but so near them that the longest longitudinal optical waves, which the cell lacks, may reach it", "motion": "It's mostly a motion of other atoms, with under a tenth of its kinetic energy on N#1.", "shares_of_its_kinetic_energy": {"Ga#3": 0.25, "Ga#4": 0.25, "As#2": 0.13}, "moves_for_a_longest_of_1": {"N#1": "0.43 -0.03 0.03", "As#2": "0.68 0.03 -0.01", "Ga#3": "-0.59 -0.57 -0.57", "Ga#4": "-0.60 0.57 0.56"}, "changes_of_bonds_with_those_moves": {"N#1–As#2": 0.25, "N#1–Ga#3": 1.09, "N#1–Ga#4": 1.08}, "by_method_with_64_sites_and_one_k_point_cm⁻¹": {"r²SCAN": 290, "HSE06": 295, "PBEsol": 283, "RPBE": 286}, "methods'_range_as_%_of_their_mean": 4.2}], "light_atoms_in_r²SCAN": [{"atom": "N#1", "neighbours_Å": {"As#2": 1.79, "Ga#3": 1.905, "Ga#4": 1.906}, "principal_axes": [{"axis": "-1.00 -0.05 -0.05", "force_constant_eV/Å²": 26.8, "own_wavenumber_cm⁻¹": 721, "quartiles_cm⁻¹": [770, 770, 770]}, {"axis": "-0.07 0.71 0.71", "force_constant_eV/Å²": 22.2, "own_wavenumber_cm⁻¹": 656, "quartiles_cm⁻¹": [690, 690, 690]}, {"axis": "0.00 -0.71 0.71", "force_constant_eV/Å²": 1.02, "own_wavenumber_cm⁻¹": 141, "quartiles_cm⁻¹": [130, 140, 140]}]}], "bonds_by_method_with_64_sites_and_one_k_point_Å": {"N#1–As#2": {"r²SCAN": 1.791, "HSE06": 1.787, "PBEsol": 1.808, "RPBE": 1.815}}, "host_crystal": {"primitive_cell_Å": ["2.8340 -2.8341 0.0000", "-2.8340 0.0000 -2.8340", "2.8340 2.8341 0.0000"], "supercell_matrices": {"64 sites": [[2, 4, 2], [2, 0, 2], [2, 0, -2]]}}, "run_times": ["r²SCAN relaxation, force constants and local modes, in VASP, in the small cell, on a 2×2×2 k-mesh (65 atoms): 8,224 s on 32 vCPUs (AMD EPYC).", "r²SCAN relaxation and displacements, in VASP, in the small cell (65 atoms): 1,247 s on 32 vCPUs (AMD EPYC).", "HSE06 relaxation and displacements, in VASP, in the small cell (65 atoms): 7,004 s on 32 vCPUs (AMD EPYC).", "PBEsol relaxation and displacements, in VASP, in the small cell (65 atoms): 1,175 s on 32 vCPUs (AMD EPYC).", "RPBE relaxation and displacements, in VASP, in the small cell (65 atoms): 1,362 s on 32 vCPUs (AMD EPYC).", "r²SCAN single point at another spin, in VASP, in the small cell (65 atoms): 146 s on 32 vCPUs (AMD EPYC)."]}